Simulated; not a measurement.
{"formula": "SrGa2P2", "space_group": "P6_3/mmc", "property": "phonon spectrum", "method": {"name": "harmonic phonons by finite displacements in r²SCAN", "program": "The DFT code for the forces and phonopy 4.13 for the interpolation, with our own scripts for the force constants and sums", "known_error": "In our tests of r²SCAN on insulators without moments, the highest optical frequency at Γ, without any longitudinal shift, was typically 1.3% from the measured one (91 crystals) and the entropy at 298 K 1.2% (62), with nine in ten within about 6 and 4%, but one soft polar mode was 30% too low."}, "notes": ["The force constants are from frozen waves at 4 distinct wavevectors, on a superlattice that is at least 7 Å across.", "The LO–TO splitting is from Born charges and ε∞ found by perturbation theory with r²SCAN.", "The optical frequencies at Γ are without the shift of the longitudinal modes.", "On a superlattice under 10 Å across the displacements may be off by 5% or more, since it has few of the long waves on which they rest.", "The sums over the modes are given whether or not the crystal survives to each temperature, and leave out anharmonicity and thermal expansion.", "An instability between the calculated wavevectors could be missed, as could a weak one to a uniform strain.", "The Debye temperature is that of a Debye spectrum with the same mean frequency, and can lie far from the usual one, which rests on the sound waves.", "The dispersion's lines are in the reciprocal axes of the conventional cell, and run from Γ up to the wave that doubles the primitive cell. A point with * is interpolated, which is least sure for the lowest branches, and can make a real mode imaginary. At ζ = 0 the longitudinal modes have their shift for that direction. On a superlattice under 10 Å across, a low mode with * can be off by half or more, as one was in our test of HfVGe."], "caution": "The crystal's structure or ground state is in some doubt; see the notes after the results.", "structure": {"cell": {"a": 3.909, "c": 16.894}, "sites": [["Sr", "2a", 0, 0, 0], ["Ga", "4f", "1/3", "2/3", 0.1776], ["P", "4f", "1/3", "2/3", 0.6213]], "relaxed_in": "r²SCAN", "starting_structure": "a guess, made by putting other elements into another crystal's structure, and relaxing or resizing it with learned potentials"}, "values": {"has_imaginary_modes": false, "highest_frequency_cm-1": 345, "optical_frequencies_at_gamma_cm-1": [54, 54, 68, 68, 88, 88, 100, 111, 111, 113, 113, 114, 167, 217, 243, 258, 290, 290, 294, 294, 294, 294, 297, 297, 300, 317, 320], "highest_longitudinal_frequency_at_gamma_cm-1": 345, "frequencies_at_zone_boundary_cm-1": {"A": [33, 33, 33, 33, 54, 54, 81, 81, 81, 81, 112, 112, 112, 112, 153, 153, 233, 233, 291, 291, 291, 291, 296, 296, 296, 296, 303, 303, 319, 319], "M": [81, 82, 94, 97, 100, 104, 113, 114, 121, 122, 122, 138, 147, 182, 182, 200, 232, 237, 260, 264, 266, 271, 291, 291, 294, 294, 320, 329, 335, 339], "L": [87, 87, 87, 87, 109, 109, 110, 110, 122, 122, 127, 127, 163, 163, 195, 195, 234, 234, 262, 262, 269, 269, 291, 291, 294, 294, 324, 324, 338, 338]}, "dispersion_cm-1": {"(ζ, 0, 0)": {"ζ = 0": [0, 0, 0, 54, 54, 68, 68, 88, 88, 100, 111, 113, 113, 113, 114, 167, 217, 243, 258, 290, 290, 293, 293, 294, 297, 297, 300, 317, 320, 345], "ζ = 1/4*": [64, 67, 82, 84, 85, 88, 101, 114, 114, 120, 120, 127, 136, 147, 148, 162, 217, 223, 257, 271, 285, 290, 293, 294, 296, 296, 310, 322, 330, 342], "ζ = 1/2": [81, 82, 94, 97, 100, 104, 113, 114, 121, 122, 122, 138, 147, 182, 182, 200, 232, 237, 260, 264, 266, 271, 291, 291, 294, 294, 320, 329, 335, 339]}, "(ζ, ζ, 0)": {"ζ = 0": [0, 0, 0, 54, 54, 68, 68, 88, 88, 100, 111, 113, 113, 113, 114, 167, 217, 243, 258, 290, 290, 293, 293, 294, 297, 297, 300, 317, 320, 345], "ζ = 1/3*": [93, 96, 99, 99, 104, 104, 125, 125, 142, 143, 156, 156, 156, 158, 173, 173, 236, 236, 259, 259, 262, 262, 308, 309, 309, 310, 313, 314, 321, 321], "ζ = 1/2": [81, 82, 94, 97, 100, 104, 113, 114, 121, 122, 122, 138, 147, 182, 182, 200, 232, 237, 260, 264, 266, 271, 291, 291, 294, 294, 320, 329, 335, 339]}, "(0, 0, ζ)": {"ζ = 0": [0, 0, 0, 54, 54, 68, 68, 88, 88, 100, 111, 111, 113, 113, 114, 180, 217, 243, 290, 290, 293, 293, 294, 294, 297, 297, 300, 305, 317, 320], "ζ = 1/4*": [17, 17, 27, 46, 46, 74, 74, 81, 86, 86, 112, 112, 113, 113, 132, 171, 223, 240, 291, 291, 293, 293, 295, 295, 297, 297, 301, 304, 318, 319], "ζ = 1/2": [33, 33, 33, 33, 54, 54, 81, 81, 81, 81, 112, 112, 112, 112, 153, 153, 233, 233, 291, 291, 291, 291, 296, 296, 296, 296, 303, 303, 319, 319]}}, "density_of_states": {"bin_width_cm-1": 20, "percent_of_modes": [0, 0, 1, 4, 11, 15, 10, 6, 4, 2, 1, 6, 2, 9, 13, 8, 8, 1]}, "mean_frequency_cm-1": 197, "mean_frequency_by_element_cm-1": {"Sr": 122, "Ga": 162, "P": 269}, "debye_temperature_of_the_mean_frequency_K": 378, "widest_gap_cm-1": 16, "branch_groups": [{"branches": 16, "range_cm-1": [0, 200], "kinetic_energy_percent": {"Ga": 54, "Sr": 36}}, {"branches": 2, "range_cm-1": [216, 243], "kinetic_energy_percent": {"Ga": 55, "P": 40}}, {"branches": 12, "range_cm-1": [257, 345], "kinetic_energy_percent": {"P": 81, "Ga": 18}}], "zero_point_energy_meV_per_atom": 36.6, "vibrational_free_energy_meV_per_atom": {"50 K": 36, "100 K": 33, "200 K": 17, "298 K": -10, "600 K": -134, "1000 K": -357}, "vibrational_entropy_J_per_K_mol_atoms": {"50 K": 2.7, "100 K": 9.5, "200 K": 21.7, "298 K": 30.4, "600 K": 47.0, "1000 K": 59.6}, "isochoric_heat_capacity_J_per_K_mol_atoms": {"50 K": 6.1, "100 K": 13.8, "200 K": 20.7, "298 K": 22.9, "600 K": 24.4, "1000 K": 24.7}, "isochoric_specific_heat_at_298_K_J_per_g_K": 0.395, "mean_on_site_force_constant_N_per_m": {"Sr": 87, "Ga": 132, "P": 141}, "rms_displacement_along_one_axis_at_298_K_Å": {"Sr": 0.089, "Ga": 0.088, "P": 0.082}, "rms_displacement_along_one_axis_at_0_K_Å": {"Sr": 0.042, "Ga": 0.043, "P": 0.049}, "rms_displacement_by_axis_at_298_K_Å": {"Sr": {"c": 0.097, "perpendicular to c": 0.085}, "Ga": {"c": 0.084, "perpendicular to c": 0.09}, "P": {"c": 0.086, "perpendicular to c": 0.08}}}, "ground_state": {"method": "r²SCAN", "program": "dft", "energy_above_hull_meV_per_atom": 12, "magnetic_order": "none"}, "notes_on_the_results": {"notes": ["The zone's boundary is listed only where a wave doubles the cell. The softest mode there has 48% of its kinetic energy on Ga, 32% on Sr and 20% on P, and moves the atoms mostly perpendicular to c.", "The remaining notes are on the crystal's structure and ground state.", "The crystal lies 12 meV per atom above another structure of this formula, one built by analogy with a form of SrGa₂As₂, in space group P2/m.", "In r²SCAN, a gap as narrow as this crystal's is often half the real one, or less."]}, "run_times": {"this_property": ["r²SCAN single point (10 atoms, 432 k-points): 21 s on 4 vCPUs (Intel Xeon).", "r²SCAN single point, 20 runs: from 24 s (10 atoms, 432 k-points) to 2.3 min (20 atoms, 216 k-points) on 16 vCPUs, summing to 19 min.", "r²SCAN DFPT permittivity and Born charges with their ground state (10 atoms, 128 k-points, 363-point k-mesh for the density and further k-points of its own for the field's response): 31 s on 16 vCPUs (AMD EPYC).", "phonopy, phonon spectrum and thermal properties from given force constants (10 atoms): 2 s on 4 vCPUs (AMD EPYC).", "phonopy, phonon density of states from given force constants (10 atoms): 2 s on 4 vCPUs (AMD EPYC).", "phonopy, phonon dispersion from given force constants (10 atoms): 2 s on 4 vCPUs (AMD EPYC).", "Together these used 5.2 vCPU-hours."]}}